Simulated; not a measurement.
{"formula": "BeAl2B28", "space_group": "P1", "property": "orbital make-up of the electronic states", "method": {"name": "r²SCAN, with Löwdin's projections of the states", "program": "our DFT code", "known_error": "In our tests on 61 crystals, our DFT code and VASP agreed within 0.05 eV on a centre and 1 point on a share nine times in ten, but another choice of orbitals often changes a share by 10 to 60% of itself, and typically moves a centre by 0.1 eV, or by 0.3 for an early metal's d and 0.7 for a metal's p."}, "notes": ["Our DFT code projects the states on free atoms' orbitals, made orthogonal by Löwdin's method, and our own script averages over energy, so counts and shares are approximate.", "A shell's centre is the mean energy of the middle 80% of its filled states, over all its element's atoms, and its marks are the means around their 10% and 90% points. Its count includes its share of the bonds, so a formally empty shell has one too.", "Energies are from the valence-band top, and states are counted down to −17 eV. A shell may have gaps between its marks, so its centre is a mean and needn't be a level. Weight in a distant band can pull a mark far out, and the centre too.", "The shares of the highest filled and the lowest empty state are means over any states that are degenerate with them. Those within 0.3 eV can differ, since a flatter band nearby can outweigh that state.", "The rest of the states lies in shells that aren't named, such as most elements' outer s, or in no orbital, as between the atoms."], "caution": "The crystal's structure or ground state is in some doubt; see the notes after the results.", "values": {"filled_shells": {"Al 3p": {"electrons_per_atom": 1.3, "centre_eV": -7.87, "lower_mark_eV": -13.6, "upper_mark_eV": -2.8}, "B 2p": {"electrons_per_atom": 2.4, "centre_eV": -5.07, "lower_mark_eV": -11.4, "upper_mark_eV": -1.4}}, "shares_within_0.3_eV_of_the_valence_band_top_percent": {"B 2p": 94, "Al 3p": 1, "the rest": 5}, "shares_within_0.3_eV_of_the_conduction_band_bottom_percent": {"B 2p": 47, "Al 3p": 16, "the rest": 37}, "shares_of_the_highest_filled_state_percent": {"B 2p": 96, "Al 3p": 1, "the rest": 3}, "shares_of_the_lowest_empty_state_percent": {"B 2p": 49, "Al 3p": 13, "the rest": 38}}, "structure": {"cell": {"a": 7.164, "b": 7.195, "c": 10.921, "alpha": 102.68, "beta": 101.09, "gamma": 111.28}, "sites": [["Be", "1a", 0.0071, 0.0079, 0.0005], ["Be", "1a", 0.4639, 0.9127, 0.4503], ["Al", "1a", 0.0488, 0.5697, 0.5211], ["Al", "1a", 0.6633, 0.6495, 0.9851], ["Al", "1a", 0.7123, 0.4343, 0.723], ["Al", "1a", 0.7302, -0.0328, 0.2352], ["B", "1a", 0.0772, 0.7986, 0.8895], ["B", "1a", 0.0733, 0.2901, 0.3885], ["B", "1a", 0.0862, 0.5579, 0.807], ["B", "1a", 0.0861, 0.2943, 0.559], ["B", "1a", 0.0907, 0.7995, 0.0579], ["B", "1a", 0.0862, 0.0515, 0.308], ["B", "1a", 0.1083, 0.4104, 0.9253], ["B", "1a", 0.109, 0.5637, 0.0831], ["B", "1a", 0.1085, 0.9096, 0.4276], ["B", "1a", 0.1113, 0.0641, 0.585], ["B", "1a", 0.3123, 0.8042, 0.8611], ["B", "1a", 0.3126, 0.4544, 0.519], ["B", "1a", 0.315, 0.961, 0.0208], ["B", "1a", 0.3122, 0.3005, 0.3596], ["B", "1a", 0.329, 0.5636, 0.8847], ["B", "1a", 0.3359, 0.8105, 0.1379], ["B", "1a", 0.3371, 0.3134, 0.6373], ["B", "1a", 0.3347, 0.0698, 0.3852], ["B", "1a", 0.3463, 0.57, 0.0547], ["B", "1a", 0.3505, 0.0763, 0.5555], ["B", "1a", 0.4637, 0.8124, 0.0136], ["B", "1a", 0.4734, 0.3161, 0.5128], ["B", "1a", 0.4827, 0.2207, 0.1129], ["B", "1a", 0.4804, 0.8811, 0.7697], ["B", "1a", 0.4796, 0.4793, 0.7956], ["B", "1a", 0.4784, 0.3774, 0.2678], ["B", "1a", 0.4834, 0.7243, 0.6147], ["B", "1a", 0.4826, 0.9793, 0.2968], ["B", "1a", 0.514, 0.4851, 0.1384], ["B", "1a", 0.5208, 0.9916, 0.6409], ["B", "1a", 0.6208, 0.2184, 0.2667], ["B", "1a", 0.6247, 0.7207, 0.766], ["B", "1a", 0.6765, 0.1457, 0.8065], ["B", "1a", 0.6715, 0.6407, 0.3061], ["B", "1a", 0.6761, 0.3876, 0.0581], ["B", "1a", 0.6816, 0.378, 0.8969], ["B", "1a", 0.6833, 0.8785, 0.3968], ["B", "1a", 0.6865, 0.896, 0.5613], ["B", "1a", 0.743, 0.9856, 0.0466], ["B", "1a", 0.7413, 0.9749, 0.8832], ["B", "1a", 0.7426, 0.4887, 0.5473], ["B", "1a", 0.7448, 0.2233, 0.1374], ["B", "1a", 0.7351, 0.4695, 0.3833], ["B", "1a", 0.749, 0.7257, 0.6383], ["B", "1a", 0.7981, 0.6436, 0.1804], ["B", "1a", 0.8028, 0.1522, 0.6782], ["B", "1a", 0.9065, 0.8835, 0.8044], ["B", "1a", 0.9037, 0.3759, 0.3034], ["B", "1a", 0.9407, 0.3899, 0.6459], ["B", "1a", 0.939, 0.8869, 0.1451], ["B", "1a", 0.9394, 0.1507, 0.8325], ["B", "1a", 0.9354, 0.6414, 0.3308], ["B", "1a", 0.9431, 0.9914, 0.6765], ["B", "1a", 0.9402, 0.4843, 0.1735], ["B", "1a", 0.954, 0.5566, 0.9298], ["B", "1a", 0.9509, 0.0525, 0.433]], "relaxed_in": "r²SCAN", "starting_structure": "a guess, made by putting other elements into another crystal's structure, and relaxing or resizing it with learned potentials"}, "ground_state": {"method": "r²SCAN", "program": "our DFT code", "energy_above_hull_meV_per_atom": 0, "magnetic_order": "none"}, "notes_on_the_results": {"notes": ["The remaining notes are on the crystal's structure and ground state.", "The crystal's relaxation moved far from the starting structure.", "At its size, the gap in r²SCAN is typically 20 to 40% too narrow, by our tests, and can be under half the real one."]}, "run_times": {"this_property": ["Our DFT code, r²SCAN single point with density of states (62 atoms, 75 k-points, 486-point k-mesh for the density of states): 11 min on 16 vCPUs (Intel Xeon)."]}}